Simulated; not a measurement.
{"series": "Thermal ALD from Ti(CH3)2Cp2 and Si3H8", "what_changes": "the film or its face", "about": "These values are gathered from the members' own records, and the series may have further members that aren't given here. A pair of members is compared in the methods that have both. The methods disagree on it if two put it in opposite orders, each by more than any stated margin, and it's otherwise too close to tell if one is within that margin. Signs are counted likewise. A percentage is null where the mean size is within the margin. Agreement between methods doesn't show that they're right.", "quantities": [{"quantity": "the lowest temperature at which one dose of the precursor by itself leaves a C atom a nm² in broken ligands, in K", "methods_and_checks": ["Our own mean-field simulations of thermal ALD on one face of the film, every 25 °C from 50 to 650 °C, with rate constants from plane-wave DFT: rev-vdW-DF2's structures and vibrations, and each functional's single points. Doses are 10 Pa of the precursor for 2 s and 100 Pa of each co-reactant for 10 s. optB88-vdW is close kin to rev-vdW-DF2, and RPBE has no dispersion, which can give a molecule a false barrier to landing. The model has only the film's own surface and buries free carbon only where a quantity says so, so it can miss the decomposition that ends a real window. It assumes that by-products never return, so that an uphill cycle can run, that a dose of Si or B limits itself, and that just one layer of a compound film can react in a cycle, and mixes freely. It also assumes that H and a co-reactant's own species don't crowd the precursor's, though in DFT's layers they do. Many windows rest on that, so a note gives rev-vdW-DF2's value with shared crowding where it differs. Each cycle has its own list of steps, whose choice can change a carbon-bearing precursor's growth hundreds of times, and decide whether there is any. A full layer can jam, since a step's products need their whole size in it, which can give a false lack of growth. Growth can be very sensitive to those sizes: making one residue 7% smaller cut one cycle's a hundredfold, and giving fragments that differ only in H their own sizes, in place of one, moved some onsets by over 200 K, in several functionals alike. Growth counts as the film's where it's near its composition, the precursor doesn't go on depositing with its residues, and no one foreign solid stays favoured, with over one atom a nm² of its foreign elements on the face, through all the doses (in unlimited growth, the precursor's) of the last cycle, or of most of the last ones where they swing. One usually is after some dose, so a real film may be impure. Growth doesn't count as self-limited where a longer dose of the precursor, or of a co-reactant with Al or Zn, was found to raise the deposit steeply, to several layers. All four functionals put every checked deposition from a halide, a carbonyl or RuO4 too far uphill, by about half of its enthalpy's mean size, so a lack of growth, or etching, may be false even where they agree. This model missed our pass mark against published processes (70% of each outcome right, and temperatures within 50 K, better than guessing their median and 75% in order). So did an earlier version, whose cases guided its changes. It ran at its own doses, on flat faces, and is fitted to no case, but wasn't built blind to any. Growth counted, self-limited or not, at any temperature that the paper tried, unless one foreign solid stayed favoured. The figures are rev-vdW-DF2's. Its new cases are too few for a pass. Of 6 processes that grew the metal, it grew it in 3, but all of those are just old cases with one more dose. In 6 that grew an oxide or a nitride, it grew no metal, but nothing else either. For 7 precursors, its temperatures of decomposition were a mean 219 K from the published ones (42% of the absolute temperature; +162 K with its sign), or 120 K (23%; +40 K) if their carbon can become graphite, against 85 K for guessing their median. Many of the published ones are only upper bounds, and one is disputed. On the old cases, which are no test of the changes, it grew the metal in 19 of the 24 that did (RPBE in 4, and rev-vdW-DF2 in 2 if every adsorbate crowds every other), and wrongly in 3 of the 11 that didn't. It was off by 78 K (16%; +58 K) in 18 lowest reported temperatures of growth, against 47 K for guessing, and by 267 K (50%; +255 K) in 8 of decomposition, or 126 K (24%; +37 K) with graphite, against 86 K. Temperatures outside 50 to 650 °C count as those ends, and without graphite 9 of the 15 precursors didn't decompose below 650 °C. Most of the processes that grew the metal burn the ligands of Ru, Rh or Ir, and none confirms the model's growth from a chloride, or of a silicide or an aluminide. The model also missed our pass mark on published processes for Co, Cu, Ni, Pt, W and four nitrides, with no silicide or aluminide among them. They were listed beforehand, but the model was then changed after runs on closely related cycles, and a few weren't calculated. In rev-vdW-DF2 it grew the metal in 13 of 15 that did (7 if every adsorbate crowds every other, and 4 in RPBE), though two of those were only a Cu precursor's own decomposition. The count stayed at 13 until more of nitrogen's steps were added, which made it 14, but that came after these results had been seen, so the gain is no test. It grew the metal in just 2 of 12 more that had been set aside as poorer tests. It grew a conducting nitride in 2 of 10 that did, and only from 450 °C. Of 28 that gave an oxide, another nitride or nothing, it wrongly grew the conductor in 11 (4 with that crowding), and nothing in 14. With O₂ or O₃ as the only co-reactant, all 12 processes of Co, Cu, Ni and W really gave oxides, but it gave the metal in 7. It was off by a mean 122 K (23% of the absolute temperature; +89 K with its sign) in 11 lowest reported temperatures of growth, most of all on the nitrides, against 79 K for guessing their median. In 11 temperatures of decomposition, many only bounds and none on Cu or Ni, it was off by 264 K (51%; +264 K), or 135 K (26%; +84 K) with graphite, against 66 K. Those figures count as 650 °C the 2 that didn't grow below that, and the 7 that didn't decompose (1 with graphite)."], "members": [{"member": "C49-TiSi₂(021)", "note": "None up to 923 K in RPBE. Perhaps lower in rev-vdW-DF2, r²SCAN+rVV10 and optB88-vdW. The precursor's carbon has no sink in the model's main runs, so any that stays shuts the face, and limits the growth by assumption. A lack of deposition by the precursor alone, or a window's upper end, is therefore no sign that it's stable. In the other limit, if its carbon can also become graphite with no barrier, which may be too easy, the precursor alone first goes on depositing at 500 °C in rev-vdW-DF2. Only bare C atoms and chains become graphite, so any other fragments can jam the face, and delay that by over 100 K.", "rev-vdW-DF2": 323.0, "r²SCAN+rVV10": 323.0, "optB88-vdW": 323.0}, {"member": "C54-TiSi₂(111)", "note": "None up to 923 K in RPBE. Perhaps lower in rev-vdW-DF2, r²SCAN+rVV10 and optB88-vdW. The precursor's carbon has no sink in the model's main runs, so any that stays shuts the face, and limits the growth by assumption. A lack of deposition by the precursor alone, or a window's upper end, is therefore no sign that it's stable. In the other limit, if its carbon can also become graphite with no barrier, which may be too easy, the precursor alone first goes on depositing at 475 °C in rev-vdW-DF2. Only bare C atoms and chains become graphite, so any other fragments can jam the face, and delay that by over 100 K.", "rev-vdW-DF2": 323.0, "r²SCAN+rVV10": 323.0, "optB88-vdW": 323.0}, {"member": "C54-TiSi₂(131)", "note": "Perhaps lower in rev-vdW-DF2, r²SCAN+rVV10, optB88-vdW and RPBE. The precursor's carbon has no sink in the model's main runs, so any that stays shuts the face, and limits the growth by assumption. A lack of deposition by the precursor alone, or a window's upper end, is therefore no sign that it's stable. In the other limit, if its carbon can also become graphite with no barrier, which may be too easy, the precursor alone first goes on depositing at 375 °C in rev-vdW-DF2. Only bare C atoms and chains become graphite, so any other fragments can jam the face, and delay that by over 100 K.", "rev-vdW-DF2": 323.0, "r²SCAN+rVV10": 323.0, "optB88-vdW": 323.0, "RPBE": 323.0}, {"member": "TiSi(210)", "note": "None up to 923 K in RPBE. Perhaps lower in rev-vdW-DF2. With shared crowding, 373 K. Any metal from the precursor by itself grows at this compound face's rates, though it would soon cover the face, so such growth may be false. The precursor's carbon has no sink in the model's main runs, so any that stays shuts the face, and limits the growth by assumption. A lack of deposition by the precursor alone, or a window's upper end, is therefore no sign that it's stable. In the other limit, if its carbon can also become graphite with no barrier, which may be too easy, the precursor alone first goes on depositing at 325 °C in rev-vdW-DF2. Only bare C atoms and chains become graphite, so any other fragments can jam the face, and delay that by over 100 K.", "rev-vdW-DF2": 323.0, "r²SCAN+rVV10": 373.0, "optB88-vdW": 348.0}, {"member": "Ti₅Si₃(0001)", "note": "None up to 923 K in RPBE. Perhaps lower in rev-vdW-DF2, r²SCAN+rVV10 and optB88-vdW. With shared crowding, 348 K. The precursor's carbon has no sink in the model's main runs, so any that stays shuts the face, and limits the growth by assumption. A lack of deposition by the precursor alone, or a window's upper end, is therefore no sign that it's stable. In the other limit, if its carbon can also become graphite with no barrier, which may be too easy, the precursor alone still stops up to 650 °C in rev-vdW-DF2. Other residues, or fragments that don't reach bare C, can still shut the face, so that is no sign of stability either.", "rev-vdW-DF2": 323.0, "r²SCAN+rVV10": 323.0, "optB88-vdW": 323.0}], "agreement": {"margin": 25.0, "all methods but RPBE": {"on_each_member's_sign": {"agree": 5, "disagree": 0}, "on_each_pair's_order": {"agree": 0, "disagree": 0, "too_close_to_tell": 10}}, "all methods": {"on_each_member's_sign": {"agree": 5, "disagree": 0}, "on_each_pair's_order": {"agree": 0, "disagree": 0, "too_close_to_tell": 10}}, "r²SCAN+rVV10 against rev-vdW-DF2": {"on_each_member's_sign": {"agree": 5, "disagree": 0}, "on_each_pair's_order": {"agree": 0, "disagree": 0, "too_close_to_tell": 10}, "mean_difference": 10.0, "mean_absolute_difference_as_percent_of_the_mean_size": 3.1, "mean_absolute_difference_in_changes_between_members_as_percent_of_their_mean_size": null}, "optB88-vdW against rev-vdW-DF2": {"on_each_member's_sign": {"agree": 5, "disagree": 0}, "on_each_pair's_order": {"agree": 0, "disagree": 0, "too_close_to_tell": 10}, "mean_difference": 5.0, "mean_absolute_difference_as_percent_of_the_mean_size": 1.5, "mean_absolute_difference_in_changes_between_members_as_percent_of_their_mean_size": null}}}, {"quantity": "the lowest temperature at which the precursor by itself goes on depositing if its carbon can also become graphite with no barrier, in K", "methods_and_checks": ["Our own mean-field simulations of thermal ALD on one face of the film, every 25 °C from 50 to 650 °C, with rate constants from plane-wave DFT: rev-vdW-DF2's structures and vibrations, and each functional's single points. Doses are 10 Pa of the precursor for 2 s and 100 Pa of each co-reactant for 10 s. optB88-vdW is close kin to rev-vdW-DF2, and RPBE has no dispersion, which can give a molecule a false barrier to landing. The model has only the film's own surface and buries free carbon only where a quantity says so, so it can miss the decomposition that ends a real window. It assumes that by-products never return, so that an uphill cycle can run, that a dose of Si or B limits itself, and that just one layer of a compound film can react in a cycle, and mixes freely. It also assumes that H and a co-reactant's own species don't crowd the precursor's, though in DFT's layers they do. Many windows rest on that, so a note gives rev-vdW-DF2's value with shared crowding where it differs. Each cycle has its own list of steps, whose choice can change a carbon-bearing precursor's growth hundreds of times, and decide whether there is any. A full layer can jam, since a step's products need their whole size in it, which can give a false lack of growth. Growth can be very sensitive to those sizes: making one residue 7% smaller cut one cycle's a hundredfold, and giving fragments that differ only in H their own sizes, in place of one, moved some onsets by over 200 K, in several functionals alike. Growth counts as the film's where it's near its composition, the precursor doesn't go on depositing with its residues, and no one foreign solid stays favoured, with over one atom a nm² of its foreign elements on the face, through all the doses (in unlimited growth, the precursor's) of the last cycle, or of most of the last ones where they swing. One usually is after some dose, so a real film may be impure. Growth doesn't count as self-limited where a longer dose of the precursor, or of a co-reactant with Al or Zn, was found to raise the deposit steeply, to several layers. All four functionals put every checked deposition from a halide, a carbonyl or RuO4 too far uphill, by about half of its enthalpy's mean size, so a lack of growth, or etching, may be false even where they agree. This model missed our pass mark against published processes (70% of each outcome right, and temperatures within 50 K, better than guessing their median and 75% in order). So did an earlier version, whose cases guided its changes. It ran at its own doses, on flat faces, and is fitted to no case, but wasn't built blind to any. Growth counted, self-limited or not, at any temperature that the paper tried, unless one foreign solid stayed favoured. The figures are rev-vdW-DF2's. Its new cases are too few for a pass. Of 6 processes that grew the metal, it grew it in 3, but all of those are just old cases with one more dose. In 6 that grew an oxide or a nitride, it grew no metal, but nothing else either. For 7 precursors, its temperatures of decomposition were a mean 219 K from the published ones (42% of the absolute temperature; +162 K with its sign), or 120 K (23%; +40 K) if their carbon can become graphite, against 85 K for guessing their median. Many of the published ones are only upper bounds, and one is disputed. On the old cases, which are no test of the changes, it grew the metal in 19 of the 24 that did (RPBE in 4, and rev-vdW-DF2 in 2 if every adsorbate crowds every other), and wrongly in 3 of the 11 that didn't. It was off by 78 K (16%; +58 K) in 18 lowest reported temperatures of growth, against 47 K for guessing, and by 267 K (50%; +255 K) in 8 of decomposition, or 126 K (24%; +37 K) with graphite, against 86 K. Temperatures outside 50 to 650 °C count as those ends, and without graphite 9 of the 15 precursors didn't decompose below 650 °C. Most of the processes that grew the metal burn the ligands of Ru, Rh or Ir, and none confirms the model's growth from a chloride, or of a silicide or an aluminide. The model also missed our pass mark on published processes for Co, Cu, Ni, Pt, W and four nitrides, with no silicide or aluminide among them. They were listed beforehand, but the model was then changed after runs on closely related cycles, and a few weren't calculated. In rev-vdW-DF2 it grew the metal in 13 of 15 that did (7 if every adsorbate crowds every other, and 4 in RPBE), though two of those were only a Cu precursor's own decomposition. The count stayed at 13 until more of nitrogen's steps were added, which made it 14, but that came after these results had been seen, so the gain is no test. It grew the metal in just 2 of 12 more that had been set aside as poorer tests. It grew a conducting nitride in 2 of 10 that did, and only from 450 °C. Of 28 that gave an oxide, another nitride or nothing, it wrongly grew the conductor in 11 (4 with that crowding), and nothing in 14. With O₂ or O₃ as the only co-reactant, all 12 processes of Co, Cu, Ni and W really gave oxides, but it gave the metal in 7. It was off by a mean 122 K (23% of the absolute temperature; +89 K with its sign) in 11 lowest reported temperatures of growth, most of all on the nitrides, against 79 K for guessing their median. In 11 temperatures of decomposition, many only bounds and none on Cu or Ni, it was off by 264 K (51%; +264 K), or 135 K (26%; +84 K) with graphite, against 66 K. Those figures count as 650 °C the 2 that didn't grow below that, and the 7 that didn't decompose (1 with graphite)."], "members": [{"member": "C49-TiSi₂(021)", "note": "No temperature can be given in RPBE. With shared crowding, none. The precursor's carbon has no sink in the model's main runs, so any that stays shuts the face, and limits the growth by assumption. A lack of deposition by the precursor alone, or a window's upper end, is therefore no sign that it's stable. In the other limit, if its carbon can also become graphite with no barrier, which may be too easy, the precursor alone first goes on depositing at 500 °C in rev-vdW-DF2. Only bare C atoms and chains become graphite, so any other fragments can jam the face, and delay that by over 100 K.", "rev-vdW-DF2": 773.0, "r²SCAN+rVV10": 798.0, "optB88-vdW": 748.0}, {"member": "C54-TiSi₂(111)", "note": "No temperature can be given in RPBE. The precursor's carbon has no sink in the model's main runs, so any that stays shuts the face, and limits the growth by assumption. A lack of deposition by the precursor alone, or a window's upper end, is therefore no sign that it's stable. In the other limit, if its carbon can also become graphite with no barrier, which may be too easy, the precursor alone first goes on depositing at 475 °C in rev-vdW-DF2. Only bare C atoms and chains become graphite, so any other fragments can jam the face, and delay that by over 100 K.", "rev-vdW-DF2": 748.0, "r²SCAN+rVV10": 748.0, "optB88-vdW": 723.0}, {"member": "C54-TiSi₂(131)", "note": "The precursor's carbon has no sink in the model's main runs, so any that stays shuts the face, and limits the growth by assumption. A lack of deposition by the precursor alone, or a window's upper end, is therefore no sign that it's stable. In the other limit, if its carbon can also become graphite with no barrier, which may be too easy, the precursor alone first goes on depositing at 375 °C in rev-vdW-DF2. Only bare C atoms and chains become graphite, so any other fragments can jam the face, and delay that by over 100 K.", "rev-vdW-DF2": 648.0, "r²SCAN+rVV10": 673.0, "optB88-vdW": 623.0, "RPBE": 773.0}, {"member": "TiSi(210)", "note": "No temperature can be given in RPBE. Any metal from the precursor by itself grows at this compound face's rates, though it would soon cover the face, so such growth may be false. The precursor's carbon has no sink in the model's main runs, so any that stays shuts the face, and limits the growth by assumption. A lack of deposition by the precursor alone, or a window's upper end, is therefore no sign that it's stable. In the other limit, if its carbon can also become graphite with no barrier, which may be too easy, the precursor alone first goes on depositing at 325 °C in rev-vdW-DF2. Only bare C atoms and chains become graphite, so any other fragments can jam the face, and delay that by over 100 K.", "rev-vdW-DF2": 598.0, "r²SCAN+rVV10": 623.0, "optB88-vdW": 598.0}, {"member": "Ti₅Si₃(0001)", "note": "No temperature can be given in rev-vdW-DF2, r²SCAN+rVV10, optB88-vdW and RPBE. The precursor's carbon has no sink in the model's main runs, so any that stays shuts the face, and limits the growth by assumption. A lack of deposition by the precursor alone, or a window's upper end, is therefore no sign that it's stable. In the other limit, if its carbon can also become graphite with no barrier, which may be too easy, the precursor alone still stops up to 650 °C in rev-vdW-DF2. Other residues, or fragments that don't reach bare C, can still shut the face, so that is no sign of stability either."}], "agreement": {"margin": 25.0, "all methods but RPBE": {"on_each_member's_sign": {"agree": 4, "disagree": 0}, "on_each_pair's_order": {"agree": 4, "disagree": 0, "too_close_to_tell": 2}}, "all methods": {"on_each_member's_sign": {"agree": 4, "disagree": 0}, "on_each_pair's_order": {"agree": 4, "disagree": 0, "too_close_to_tell": 2}}, "r²SCAN+rVV10 against rev-vdW-DF2": {"on_each_member's_sign": {"agree": 4, "disagree": 0}, "on_each_pair's_order": {"agree": 5, "disagree": 0, "too_close_to_tell": 1}, "mean_difference": 18.8, "mean_absolute_difference_as_percent_of_the_mean_size": 2.7, "mean_absolute_difference_in_changes_between_members_as_percent_of_their_mean_size": 12.0}, "optB88-vdW against rev-vdW-DF2": {"on_each_member's_sign": {"agree": 4, "disagree": 0}, "on_each_pair's_order": {"agree": 4, "disagree": 0, "too_close_to_tell": 2}, "mean_difference": -18.8, "mean_absolute_difference_as_percent_of_the_mean_size": 2.7, "mean_absolute_difference_in_changes_between_members_as_percent_of_their_mean_size": 12.0}}}, {"quantity": "the width of the film's window of self-limited growth up to 400 °C, in K (25 for each temperature in it)", "methods_and_checks": ["Our own mean-field simulations of thermal ALD on one face of the film, every 25 °C from 50 to 650 °C, with rate constants from plane-wave DFT: rev-vdW-DF2's structures and vibrations, and each functional's single points. Doses are 10 Pa of the precursor for 2 s and 100 Pa of each co-reactant for 10 s. optB88-vdW is close kin to rev-vdW-DF2, and RPBE has no dispersion, which can give a molecule a false barrier to landing. The model has only the film's own surface and buries free carbon only where a quantity says so, so it can miss the decomposition that ends a real window. It assumes that by-products never return, so that an uphill cycle can run, that a dose of Si or B limits itself, and that just one layer of a compound film can react in a cycle, and mixes freely. It also assumes that H and a co-reactant's own species don't crowd the precursor's, though in DFT's layers they do. Many windows rest on that, so a note gives rev-vdW-DF2's value with shared crowding where it differs. Each cycle has its own list of steps, whose choice can change a carbon-bearing precursor's growth hundreds of times, and decide whether there is any. A full layer can jam, since a step's products need their whole size in it, which can give a false lack of growth. Growth can be very sensitive to those sizes: making one residue 7% smaller cut one cycle's a hundredfold, and giving fragments that differ only in H their own sizes, in place of one, moved some onsets by over 200 K, in several functionals alike. Growth counts as the film's where it's near its composition, the precursor doesn't go on depositing with its residues, and no one foreign solid stays favoured, with over one atom a nm² of its foreign elements on the face, through all the doses (in unlimited growth, the precursor's) of the last cycle, or of most of the last ones where they swing. One usually is after some dose, so a real film may be impure. Growth doesn't count as self-limited where a longer dose of the precursor, or of a co-reactant with Al or Zn, was found to raise the deposit steeply, to several layers. All four functionals put every checked deposition from a halide, a carbonyl or RuO4 too far uphill, by about half of its enthalpy's mean size, so a lack of growth, or etching, may be false even where they agree. This model missed our pass mark against published processes (70% of each outcome right, and temperatures within 50 K, better than guessing their median and 75% in order). So did an earlier version, whose cases guided its changes. It ran at its own doses, on flat faces, and is fitted to no case, but wasn't built blind to any. Growth counted, self-limited or not, at any temperature that the paper tried, unless one foreign solid stayed favoured. The figures are rev-vdW-DF2's. Its new cases are too few for a pass. Of 6 processes that grew the metal, it grew it in 3, but all of those are just old cases with one more dose. In 6 that grew an oxide or a nitride, it grew no metal, but nothing else either. For 7 precursors, its temperatures of decomposition were a mean 219 K from the published ones (42% of the absolute temperature; +162 K with its sign), or 120 K (23%; +40 K) if their carbon can become graphite, against 85 K for guessing their median. Many of the published ones are only upper bounds, and one is disputed. On the old cases, which are no test of the changes, it grew the metal in 19 of the 24 that did (RPBE in 4, and rev-vdW-DF2 in 2 if every adsorbate crowds every other), and wrongly in 3 of the 11 that didn't. It was off by 78 K (16%; +58 K) in 18 lowest reported temperatures of growth, against 47 K for guessing, and by 267 K (50%; +255 K) in 8 of decomposition, or 126 K (24%; +37 K) with graphite, against 86 K. Temperatures outside 50 to 650 °C count as those ends, and without graphite 9 of the 15 precursors didn't decompose below 650 °C. Most of the processes that grew the metal burn the ligands of Ru, Rh or Ir, and none confirms the model's growth from a chloride, or of a silicide or an aluminide. The model also missed our pass mark on published processes for Co, Cu, Ni, Pt, W and four nitrides, with no silicide or aluminide among them. They were listed beforehand, but the model was then changed after runs on closely related cycles, and a few weren't calculated. In rev-vdW-DF2 it grew the metal in 13 of 15 that did (7 if every adsorbate crowds every other, and 4 in RPBE), though two of those were only a Cu precursor's own decomposition. The count stayed at 13 until more of nitrogen's steps were added, which made it 14, but that came after these results had been seen, so the gain is no test. It grew the metal in just 2 of 12 more that had been set aside as poorer tests. It grew a conducting nitride in 2 of 10 that did, and only from 450 °C. Of 28 that gave an oxide, another nitride or nothing, it wrongly grew the conductor in 11 (4 with that crowding), and nothing in 14. With O₂ or O₃ as the only co-reactant, all 12 processes of Co, Cu, Ni and W really gave oxides, but it gave the metal in 7. It was off by a mean 122 K (23% of the absolute temperature; +89 K with its sign) in 11 lowest reported temperatures of growth, most of all on the nitrides, against 79 K for guessing their median. In 11 temperatures of decomposition, many only bounds and none on Cu or Ni, it was off by 264 K (51%; +264 K), or 135 K (26%; +84 K) with graphite, against 66 K. Those figures count as 650 °C the 2 that didn't grow below that, and the 7 that didn't decompose (1 with graphite)."], "members": [{"member": "C49-TiSi₂(021)", "note": "The precursor's carbon has no sink in the model's main runs, so any that stays shuts the face, and limits the growth by assumption. A lack of deposition by the precursor alone, or a window's upper end, is therefore no sign that it's stable. In the other limit, if its carbon can also become graphite with no barrier, which may be too easy, the precursor alone first goes on depositing at 500 °C in rev-vdW-DF2. Only bare C atoms and chains become graphite, so any other fragments can jam the face, and delay that by over 100 K.", "rev-vdW-DF2": 0.0, "r²SCAN+rVV10": 0.0, "optB88-vdW": 0.0, "RPBE": 0.0}, {"member": "C54-TiSi₂(111)", "note": "The precursor's carbon has no sink in the model's main runs, so any that stays shuts the face, and limits the growth by assumption. A lack of deposition by the precursor alone, or a window's upper end, is therefore no sign that it's stable. In the other limit, if its carbon can also become graphite with no barrier, which may be too easy, the precursor alone first goes on depositing at 475 °C in rev-vdW-DF2. Only bare C atoms and chains become graphite, so any other fragments can jam the face, and delay that by over 100 K. Near or below the simulated amounts of Si*, DFT's layers rebuild the face or react, so their saturation is unsure, and a real face may go on reacting.", "rev-vdW-DF2": 0.0, "r²SCAN+rVV10": 0.0, "optB88-vdW": 0.0, "RPBE": 0.0}, {"member": "C54-TiSi₂(131)", "note": "The precursor's carbon has no sink in the model's main runs, so any that stays shuts the face, and limits the growth by assumption. A lack of deposition by the precursor alone, or a window's upper end, is therefore no sign that it's stable. In the other limit, if its carbon can also become graphite with no barrier, which may be too easy, the precursor alone first goes on depositing at 375 °C in rev-vdW-DF2. Only bare C atoms and chains become graphite, so any other fragments can jam the face, and delay that by over 100 K. Near or below the simulated amounts of Si*, DFT's layers rebuild the face or react, so their saturation is unsure, and a real face may go on reacting.", "rev-vdW-DF2": 0.0, "r²SCAN+rVV10": 0.0, "optB88-vdW": 0.0, "RPBE": 0.0}, {"member": "TiSi(210)", "note": "Any metal from the precursor by itself grows at this compound face's rates, though it would soon cover the face, so such growth may be false. The precursor's carbon has no sink in the model's main runs, so any that stays shuts the face, and limits the growth by assumption. A lack of deposition by the precursor alone, or a window's upper end, is therefore no sign that it's stable. In the other limit, if its carbon can also become graphite with no barrier, which may be too easy, the precursor alone first goes on depositing at 325 °C in rev-vdW-DF2. Only bare C atoms and chains become graphite, so any other fragments can jam the face, and delay that by over 100 K.", "rev-vdW-DF2": 0.0, "r²SCAN+rVV10": 0.0, "optB88-vdW": 0.0, "RPBE": 0.0}, {"member": "Ti₅Si₃(0001)", "note": "The precursor's carbon has no sink in the model's main runs, so any that stays shuts the face, and limits the growth by assumption. A lack of deposition by the precursor alone, or a window's upper end, is therefore no sign that it's stable. In the other limit, if its carbon can also become graphite with no barrier, which may be too easy, the precursor alone still stops up to 650 °C in rev-vdW-DF2. Other residues, or fragments that don't reach bare C, can still shut the face, so that is no sign of stability either.", "rev-vdW-DF2": 0.0, "r²SCAN+rVV10": 0.0, "optB88-vdW": 0.0, "RPBE": 0.0}], "agreement": {"margin": 25.0, "all methods but RPBE": {"on_each_member's_sign": {"agree": 0, "disagree": 0, "too_close_to_tell": 5}, "on_each_pair's_order": {"agree": 0, "disagree": 0, "too_close_to_tell": 10}}, "all methods": {"on_each_member's_sign": {"agree": 0, "disagree": 0, "too_close_to_tell": 5}, "on_each_pair's_order": {"agree": 0, "disagree": 0, "too_close_to_tell": 10}}, "r²SCAN+rVV10 against rev-vdW-DF2": {"on_each_member's_sign": {"agree": 0, "disagree": 0, "too_close_to_tell": 5}, "on_each_pair's_order": {"agree": 0, "disagree": 0, "too_close_to_tell": 10}, "mean_difference": 0.0, "mean_absolute_difference_as_percent_of_the_mean_size": null, "mean_absolute_difference_in_changes_between_members_as_percent_of_their_mean_size": null}, "optB88-vdW against rev-vdW-DF2": {"on_each_member's_sign": {"agree": 0, "disagree": 0, "too_close_to_tell": 5}, "on_each_pair's_order": {"agree": 0, "disagree": 0, "too_close_to_tell": 10}, "mean_difference": 0.0, "mean_absolute_difference_as_percent_of_the_mean_size": null, "mean_absolute_difference_in_changes_between_members_as_percent_of_their_mean_size": null}, "RPBE against rev-vdW-DF2": {"on_each_member's_sign": {"agree": 0, "disagree": 0, "too_close_to_tell": 5}, "on_each_pair's_order": {"agree": 0, "disagree": 0, "too_close_to_tell": 10}, "mean_difference": 0.0, "mean_absolute_difference_as_percent_of_the_mean_size": null, "mean_absolute_difference_in_changes_between_members_as_percent_of_their_mean_size": null}}}]}